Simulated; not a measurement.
{"formula": "Fr5PdO2Se", "space_group": "P4/mmm", "property": "Bader charges", "method": {"name": "r²SCAN+rVV10, with Bader's analysis of the density", "program": "our DFT code", "known_error": "In our tests on over 100 crystals, our DFT code's and VASP's mean charges of an element differed by 0.01 e in the median, and by about 0.3 e at most, in perchlorates, where our DFT code's match a calculation with all the electrons."}, "notes": ["A Bader charge is not an oxidation state: in a salt it's usually smaller, and in an alloy it also counts how the atoms share the space.", "Our own script averages the atoms' charges, and gives any maximum of the density on a bond between two like atoms of a non-metal or metalloid to those atoms.", "Electrons between the atoms, as in an electride, count as an atom's unless the density has a maximum there.", "The values leave out spin–orbit coupling.", "The remaining notes are on the crystal's structure and ground state.", "Nearly all the compounds of Fr from which the hull is built are copies of like elements' compounds, so a missing competing phase is likelier than usual.", "r²SCAN+rVV10 can give a metal moments that are too large, or that the real one lacks, and can choose the wrong order."], "caution": "The crystal's structure or ground state is in some doubt; see the notes after the results.", "structure": {"cell": {"a": 5.923, "c": 9.821}, "sites": [["Fr", "1a", 0, 0, 0], ["Fr", "4i", 0, 0.5, 0.2657], ["Pd", "1b", 0, 0, 0.5], ["O", "2g", 0, 0, 0.3032], ["Se", "1c", 0.5, 0.5, 0]], "relaxed_in": "r²SCAN+rVV10", "starting_structure": "a guess, made by putting other elements into another crystal's structure, with its cell estimated from like compounds, by learned potentials and a fit to DFT's volumes"}, "values": {"mean_charges_e": {"Fr": 0.77, "Pd": 0.03, "O": -1.2, "Se": -1.46}, "mean_basin_volumes_Å3": {"Fr": 42.2, "Pd": 34.9, "O": 15.3, "Se": 52.5}}, "ground_state": {"method": "r²SCAN+rVV10", "program": "our DFT code", "energy_above_hull_meV_per_atom": 49, "magnetic_order": "ferromagnetic", "kind_of_order_is_decided_in_this_method": false}, "notes_on_the_results": {"notes": ["The basins leave out 5% of the cell, where the density is under 0.001 electrons per bohr³.", "The remaining notes are on the crystal's structure and ground state.", "The magnetic order is undecided, since the lowest states are too close to rank with confidence."]}, "run_times": {"this_property": ["Our DFT code, r²SCAN+rVV10 single point with Bader charges (9 atoms, 288 k-points, spin-polarised): 57 s on 16 vCPUs (Intel Xeon)."]}}